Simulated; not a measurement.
{"material": "I4/mmm CsAuCl₃(112) on Pm-3m LaAlO₃(110)", "family": "junctions of semiconductors and insulators", "design": {"substrate": "LaAlO3 Pm-3m", "film": "CsAuCl3", "fit": 1}, "method": "One abrupt interface between two stoichiometric slabs in vacuum, at 0 K, with the film strained to the substrate. Indices are on the axes of each space group's standard setting. Each crystal was relaxed beforehand in r²SCAN+rVV10 in VASP. The learned potential PET-MAD ranked its faces and endings, and with D3 chose the arrangement, and but for magnetic metals and some other magnets set the film's thinning and inner displacements and each slab's far face, which DFT holds as they are. r²SCAN+rVV10 in our DFT code (PAW, 480 eV, dipole correction) relaxed up to 6 Å on each side of the interface, and the same atoms of each slab alone, for up to three pairs of endings. The values are those of the pair with the highest work of separation less the cost of its two cuts, which is the potential's less what the bare slabs gain in DFT. Band edges are those of the unstrained bulk crystals in HSE06, plus any spin–orbit shift from r²SCAN in VASP, lined up by the atoms' potentials in each slab's middle, and followed to the interface along any field there.", "check_against_measurements": {"summary": "The valence offsets were compared with published measurements on 103 pairs, whatever face was measured, and the conduction offsets on 40, many of them derived from measured gaps. They were 0.91 and 0.93 eV off (root mean square). Half of the valence offsets were within 0.38 eV, but 19 missed by over 1 eV, and the worst by 3.9 eV. Sorted afterwards, those with a face that is said to be made neutral by a partly filled plane, or with a warning of a field, did no better than predicting no change, and those with a gap of over 6 eV were about 1.2 eV off. The work and the dipole are unchecked. About a fifth of the library was added after this comparison: most of its magnets, ordered alloys and semimetals, every crystal of over 24 atoms, and those with Pr, Nd or a noble gas.", "properties": {"valence offset": {"bar": "missed, with a mean error in a change of 0.92 eV, against a bar of 0.35 and 1.76 for predicting no change", "least_change_taken_as_resolved": "0.95 eV"}, "conduction offset": {"bar": "missed, with a mean error in a change of 0.70 eV, against a bar of 0.35 and 1.42 for predicting no change", "least_change_taken_as_resolved": "0.95 eV"}}}, "known_limit": "Our DFT code often warns that a k-mesh, which is shifted off Γ, lacks the crystal's symmetry. For 107 bulk crystals with that warning, the HSE06 gaps were within 0.1 eV of VASP's. Its effect on the slabs is untested.", "warnings": ["Nothing tests how far the two crystals would react in time, or whether this interface could be grown. Other faces, endings or oxygen contents can give very different values."], "caution": "Some of these results are doubtful; see the notes after them.", "substrate": {"formula": "LaAlO3", "space_group": "Pm-3m", "lattice_lengths_A": [3.775, 3.775, 3.775], "face": "(110)", "cells_in_the_ending": 1, "outer_planes_before_relaxing": "O, LaAlO at 1.3 Å, O₂ at 2.7 Å (the cut goes through a plane of O₂, and leaves it partly filled, with O)", "on_the_relaxed_bare_face": "each element's outermost atom lies at a depth of 0.0 Å for O, 0.9 Å for La and 1.1 Å for Al", "hse06_gap_eV": 4.87, "r2scan_rvv10_gap_without_spin_orbit_coupling_eV": 4.0, "spin_orbit_coupling_included": true, "bare_ionisation_energy_eV": 7.39, "bare_electron_affinity_eV": 2.52}, "film": {"formula": "CsAuCl3", "space_group": "I4/mmm", "lattice_lengths_A": [7.327, 7.327, 10.779], "face": "(112)", "cells_in_the_ending": 1, "outer_planes_before_relaxing": "Cl₂, Cs₂Au₂Cl₂ at 1.7 Å", "on_the_relaxed_bare_face": "each element's outermost atom lies at a depth of 0.0 Å for Cl, 1.4 Å for Au and 1.6 Å for Cs", "note": "The lattice lengths are the unstrained crystal's, and the bare levels the strained film's.", "hse06_gap_eV": 0.84, "r2scan_rvv10_gap_without_spin_orbit_coupling_eV": 0.47, "spin_orbit_coupling_included": true, "bare_ionisation_energy_eV": 6.44, "bare_electron_affinity_eV": 5.6}, "fit": "1 cell of CsAuCl₃(112) on 4 of LaAlO₃(110), with [11-1] along [001], in 80.6 Å² and 200 atoms; the film is strained by +3.0% and +1.0% in the plane and −1.5% along its normal", "values": {"valence_offset_eV": 0.36, "conduction_offset_eV": -3.67, "work_of_separation_J_per_m2": 0.51, "shortest_distance_across_A": 2.6, "interface_dipole_eV": -0.6, "alignment": "straddling (type I), with the lower conduction edge in CsAuCl₃ and the higher valence edge in CsAuCl₃"}, "standard_errors": {}, "definitions": {"valence_offset_eV": "The film's valence edge less the substrate's.", "conduction_offset_eV": "The film's conduction edge less the substrate's.", "work_of_separation_J_per_m2": "The energy to part the interface into two relaxed slabs, with the film still strained.", "shortest_distance_across_A": "The shortest distance between an atom of the substrate and one of the film.", "interface_dipole_eV": "How far joining raises the film's levels against the substrate's, from where a common vacuum level puts them."}, "search": ["the learned potential PET-MAD, with D3's dispersion, relaxed 32 placings, and has a work of separation of 0.75 J/m² for this one", "LaAlO₃ ends, before relaxing and in one cell of its face, in O, LaAlO at 1.3 Å, O₂ at 2.7 Å (the cut goes through a plane of O₂, and leaves it partly filled, with O)", "CsAuCl₃ ends, before relaxing and in one cell of its face, in Cl₂, Cs₂Au₂Cl₂ at 1.7 Å"], "other_endings": [], "bonding": "shortest distance across 2.60 Å (Cl–Al, the film's atom first); contacts within 1.17 times their covalent radii and 0.7 Å of both atoms' shortest: Cl–Al 1.2 per nm² at 2.60 Å, Cs–O 5.0 per nm² at 3.10–3.23 Å, Cl–La 3.7 per nm² at 3.23–3.57 Å, Au–La 2.5 per nm² at 3.69–3.92 Å", "structure": {"cell_A": [[7.55, 0.0, 0.0], [0.0, 10.677, 0.0], [0.0, 0.0, 53.76]], "symbols": "O La Al O O O La Al O O O La Al O O O La Al O O O La Al O O O La Al O O O La Al O O O La Al O O O La Al O O O La Al O O O La Al O O O La Al O O O La Al O O O La Al O O O La Al O O O La Al O O O La Al O O O La Al O O O La Al O O O La Al O O O La Al O O O La Al O O O La Al O O O La Al O O O La Al O O O La Al O O O La Al O O O La Al O O Cl Cl Cs Cs Au Au Cl Cl Cl Cl Cl Cl Cs Cs Au Au Cl Cl Cl Cl Cl Cl Cs Cs Au Au Cl Cl Cl Cl Cl Cl Cs Cs Au Au Cl Cl Cl Cl Cl Cl Cs Cs Au Au Cl Cl Cl Cl Cl Cl Cs Cs Au Au Cl Cl Cl Cl", "substrate_atoms": 140, "positions_from_the_learned_potential_A": [[1.89, 4.32, 6.57], [0.0, 5.28, 7.54], [1.89, 2.82, 7.64], [0.0, 2.53, 7.47], [1.89, 1.28, 8.78], [1.89, 3.9, 9.1], [7.55, 2.65, 10.28], [1.89, 5.34, 10.25], [0.0, 5.36, 10.26], [1.89, 4.06, 11.66], [1.89, 1.38, 11.55], [0.0, 0.0, 12.93], [1.89, 2.67, 12.93], [0.0, 2.67, 12.93], [1.89, 1.33, 14.27], [1.89, 4.0, 14.27], [0.0, 2.67, 15.6], [1.89, 0.0, 15.6], [0.0, 0.0, 15.6], [1.89, 4.0, 16.94], [1.89, 1.33, 16.94], [0.0, 0.0, 18.27], [1.89, 2.67, 18.27], [0.0, 2.67, 18.27], [1.9, 1.4, 19.65], [1.82, 4.1, 19.49], [7.53, 2.67, 20.89], [1.92, 10.67, 20.96], [0.0, 0.11, 20.96], [1.86, 3.86, 22.03], [2.04, 1.21, 22.45], [7.51, 10.63, 23.53], [1.89, 2.78, 23.47], [0.02, 2.48, 23.49], [1.76, 4.14, 24.64], [1.89, 9.66, 6.57], [0.0, 10.61, 7.54], [1.89, 8.16, 7.64], [0.0, 7.87, 7.47], [1.89, 6.62, 8.78], [1.89, 9.23, 9.1], [7.55, 7.99, 10.28], [1.89, 0.0, 10.25], [0.0, 0.02, 10.26], [1.89, 9.4, 11.66], [1.89, 6.72, 11.55], [0.0, 5.34, 12.93], [1.89, 8.01, 12.93], [0.0, 8.01, 12.93], [1.89, 6.67, 14.27], [1.89, 9.34, 14.27], [0.0, 8.01, 15.6], [1.89, 5.34, 15.6], [0.0, 5.34, 15.6], [1.89, 9.34, 16.94], [1.89, 6.67, 16.94], [0.0, 5.34, 18.27], [1.89, 8.01, 18.27], [0.0, 8.01, 18.27], [1.9, 6.73, 19.65], [1.82, 9.42, 19.5], [0.01, 8.0, 20.88], [1.93, 5.33, 20.93], [0.0, 5.43, 20.97], [1.82, 9.18, 22.05], [2.04, 6.55, 22.44], [0.03, 5.28, 23.52], [1.88, 8.15, 23.55], [7.54, 7.79, 23.53], [1.76, 9.7, 24.6], [5.66, 4.32, 6.57], [3.78, 5.28, 7.54], [5.66, 2.82, 7.64], [3.78, 2.53, 7.47], [5.66, 1.28, 8.78], [5.66, 3.9, 9.1], [3.77, 2.65, 10.28], [5.66, 5.34, 10.25], [3.78, 5.36, 10.26], [5.66, 4.06, 11.66], [5.66, 1.38, 11.55], [3.77, 0.0, 12.93], [5.66, 2.67, 12.93], [3.77, 2.67, 12.93], [5.66, 1.33, 14.27], [5.66, 4.0, 14.27], [3.77, 2.67, 15.6], [5.66, 0.0, 15.6], [3.77, 0.0, 15.6], [5.66, 4.0, 16.94], [5.66, 1.33, 16.94], [3.77, 0.0, 18.27], [5.66, 2.67, 18.27], [3.77, 2.67, 18.27], [5.65, 1.39, 19.65], [5.73, 4.08, 19.51], [3.79, 2.61, 21.0], [5.63, 10.67, 20.94], [3.77, 10.6, 20.81], [5.7, 3.85, 22.08], [5.51, 1.21, 22.45], [3.83, 10.58, 24.09], [5.68, 2.8, 23.59], [3.78, 2.73, 23.66], [5.78, 4.37, 24.61], [5.66, 9.66, 6.57], [3.78, 10.61, 7.54], [5.66, 8.16, 7.64], [3.78, 7.87, 7.47], [5.66, 6.62, 8.78], [5.66, 9.23, 9.1], [3.77, 7.99, 10.28], [5.66, 0.0, 10.25], [3.78, 0.02, 10.26], [5.66, 9.4, 11.66], [5.66, 6.72, 11.55], [3.77, 5.34, 12.93], [5.66, 8.01, 12.93], [3.77, 8.01, 12.93], [5.66, 6.67, 14.27], [5.66, 9.34, 14.27], [3.77, 8.01, 15.6], [5.66, 5.34, 15.6], [3.77, 5.34, 15.6], [5.66, 9.34, 16.94], [5.66, 6.67, 16.94], [3.77, 5.34, 18.27], [5.66, 8.01, 18.27], [3.77, 8.01, 18.27], [5.66, 6.73, 19.65], [5.73, 9.42, 19.5], [3.76, 7.96, 20.99], [5.63, 5.33, 20.95], [3.78, 5.28, 20.81], [5.73, 9.2, 22.05], [5.51, 6.55, 22.45], [3.74, 5.22, 24.01], [5.67, 8.11, 23.48], [3.77, 8.09, 23.63], [5.78, 9.45, 24.66], [6.36, 6.91, 47.15], [2.7, 1.56, 47.19], [4.5, 4.21, 45.49], [4.5, 9.6, 45.49], [0.89, 1.56, 45.77], [0.65, 6.91, 45.71], [0.71, 9.26, 45.7], [0.71, 4.56, 45.69], [6.62, 1.56, 44.35], [2.41, 6.91, 44.15], [2.74, 1.57, 43.58], [6.07, 6.9, 43.5], [0.62, 9.57, 41.92], [0.62, 4.24, 41.92], [4.39, 6.91, 41.92], [4.4, 1.57, 41.92], [4.39, 3.93, 41.92], [4.4, 9.89, 41.92], [2.72, 6.91, 40.33], [6.06, 1.57, 40.24], [6.36, 6.91, 39.93], [2.14, 1.57, 39.83], [4.25, 4.24, 38.24], [4.25, 9.58, 38.24], [0.47, 1.57, 38.24], [0.47, 6.91, 38.24], [0.47, 9.27, 38.24], [0.47, 4.55, 38.24], [6.35, 1.57, 36.65], [2.13, 6.91, 36.56], [2.44, 1.57, 36.25], [5.77, 6.91, 36.15], [0.32, 9.57, 34.56], [0.32, 4.24, 34.56], [4.1, 6.91, 34.56], [4.1, 1.57, 34.56], [4.1, 3.93, 34.56], [4.1, 9.89, 34.56], [2.42, 6.91, 32.98], [5.76, 1.57, 32.88], [6.06, 6.91, 32.57], [1.85, 1.57, 32.47], [3.92, 4.26, 30.92], [3.92, 9.57, 30.92], [0.12, 1.56, 30.91], [0.16, 6.91, 30.89], [0.13, 9.27, 30.92], [0.13, 4.55, 30.91], [5.92, 1.55, 29.38], [1.89, 6.92, 29.27], [1.89, 1.61, 29.01], [5.64, 6.93, 28.34], [0.02, 9.56, 27.34], [0.03, 4.11, 27.34], [3.77, 6.99, 27.02], [3.68, 1.68, 27.3], [3.72, 4.02, 27.32], [3.67, 10.0, 27.24], [1.8, 6.92, 25.79], [5.84, 1.56, 25.73]], "relaxed_positions_A": [[1.89, 4.32, 6.57], [0.0, 5.28, 7.54], [1.89, 2.82, 7.64], [0.0, 2.53, 7.47], [1.89, 1.28, 8.78], [1.89, 3.9, 9.1], [7.55, 2.65, 10.28], [1.89, 5.34, 10.25], [0.0, 5.36, 10.26], [1.89, 4.06, 11.66], [1.89, 1.38, 11.55], [0.0, 0.0, 12.93], [1.89, 2.67, 12.93], [0.0, 2.67, 12.93], [1.89, 1.33, 14.27], [1.89, 4.0, 14.27], [0.0, 2.67, 15.6], [1.89, 0.0, 15.6], [0.0, 0.0, 15.6], [1.89, 4.0, 16.94], [1.89, 1.33, 16.94], [0.0, 0.0, 18.27], [1.89, 2.67, 18.27], [0.0, 2.67, 18.27], [1.91, 1.39, 19.68], [1.85, 4.07, 19.54], [7.54, 2.66, 20.89], [1.91, 10.67, 20.96], [-0.0, 0.09, 20.97], [1.82, 3.89, 22.11], [1.97, 1.25, 22.46], [7.53, 10.63, 23.54], [1.87, 2.79, 23.53], [-0.01, 2.46, 23.67], [1.79, 4.16, 24.69], [1.89, 9.66, 6.57], [0.0, 10.61, 7.54], [1.89, 8.16, 7.64], [0.0, 7.87, 7.47], [1.89, 6.62, 8.78], [1.89, 9.23, 9.1], [7.55, 7.99, 10.28], [1.89, 0.0, 10.25], [0.0, 0.02, 10.26], [1.89, 9.4, 11.66], [1.89, 6.72, 11.55], [0.0, 5.34, 12.93], [1.89, 8.01, 12.93], [0.0, 8.01, 12.93], [1.89, 6.67, 14.27], [1.89, 9.34, 14.27], [0.0, 8.01, 15.6], [1.89, 5.34, 15.6], [0.0, 5.34, 15.6], [1.89, 9.34, 16.94], [1.89, 6.67, 16.94], [0.0, 5.34, 18.27], [1.89, 8.01, 18.27], [0.0, 8.01, 18.27], [1.91, 6.73, 19.67], [1.85, 9.41, 19.54], [0.01, 8.0, 20.89], [1.91, 5.34, 20.95], [-0.0, 5.43, 20.97], [1.83, 9.22, 22.12], [1.98, 6.58, 22.46], [0.02, 5.3, 23.55], [1.88, 8.16, 23.6], [7.55, 7.81, 23.63], [1.81, 9.71, 24.65], [5.66, 4.32, 6.57], [3.78, 5.28, 7.54], [5.66, 2.82, 7.64], [3.78, 2.53, 7.47], [5.66, 1.28, 8.78], [5.66, 3.9, 9.1], [3.77, 2.65, 10.28], [5.66, 5.34, 10.25], [3.78, 5.36, 10.26], [5.66, 4.06, 11.66], [5.66, 1.38, 11.55], [3.77, 0.0, 12.93], [5.66, 2.67, 12.93], [3.77, 2.67, 12.93], [5.66, 1.33, 14.27], [5.66, 4.0, 14.27], [3.77, 2.67, 15.6], [5.66, 0.0, 15.6], [3.77, 0.0, 15.6], [5.66, 4.0, 16.94], [5.66, 1.33, 16.94], [3.77, 0.0, 18.27], [5.66, 2.67, 18.27], [3.77, 2.67, 18.27], [5.64, 1.39, 19.67], [5.7, 4.07, 19.54], [3.78, 2.64, 20.98], [5.64, 10.67, 20.95], [3.77, 10.63, 20.93], [5.73, 3.88, 22.12], [5.57, 1.25, 22.46], [3.82, 10.58, 23.83], [5.66, 2.82, 23.6], [3.77, 2.68, 23.67], [5.73, 4.37, 24.65], [5.66, 9.66, 6.57], [3.78, 10.61, 7.54], [5.66, 8.16, 7.64], [3.78, 7.87, 7.47], [5.66, 6.62, 8.78], [5.66, 9.23, 9.1], [3.77, 7.99, 10.28], [5.66, 0.0, 10.25], [3.78, 0.02, 10.26], [5.66, 9.4, 11.66], [5.66, 6.72, 11.55], [3.77, 5.34, 12.93], [5.66, 8.01, 12.93], [3.77, 8.01, 12.93], [5.66, 6.67, 14.27], [5.66, 9.34, 14.27], [3.77, 8.01, 15.6], [5.66, 5.34, 15.6], [3.77, 5.34, 15.6], [5.66, 9.34, 16.94], [5.66, 6.67, 16.94], [3.77, 5.34, 18.27], [5.66, 8.01, 18.27], [3.77, 8.01, 18.27], [5.64, 6.73, 19.68], [5.7, 9.41, 19.54], [3.76, 7.97, 20.98], [5.64, 5.33, 20.96], [3.77, 5.28, 20.94], [5.71, 9.23, 22.1], [5.57, 6.58, 22.47], [3.73, 5.25, 23.85], [5.68, 8.13, 23.53], [3.78, 8.02, 23.67], [5.76, 9.51, 24.69], [6.36, 6.92, 47.22], [2.7, 1.56, 47.25], [4.5, 4.21, 45.56], [4.5, 9.6, 45.55], [0.89, 1.56, 45.83], [0.66, 6.91, 45.77], [0.71, 9.27, 45.76], [0.71, 4.56, 45.76], [6.62, 1.56, 44.41], [2.41, 6.91, 44.21], [2.74, 1.57, 43.65], [6.07, 6.9, 43.57], [0.62, 9.58, 41.99], [0.62, 4.25, 41.99], [4.4, 6.91, 41.99], [4.4, 1.57, 41.99], [4.39, 3.93, 41.99], [4.4, 9.89, 41.99], [2.72, 6.91, 40.4], [6.06, 1.57, 40.3], [6.36, 6.91, 39.99], [2.14, 1.57, 39.9], [4.25, 4.24, 38.31], [4.25, 9.58, 38.31], [0.47, 1.57, 38.31], [0.47, 6.91, 38.31], [0.47, 9.27, 38.31], [0.47, 4.55, 38.31], [6.35, 1.57, 36.72], [2.13, 6.91, 36.63], [2.44, 1.57, 36.31], [5.77, 6.91, 36.22], [0.32, 9.58, 34.63], [0.32, 4.25, 34.63], [4.1, 6.91, 34.63], [4.1, 1.57, 34.63], [4.1, 3.93, 34.63], [4.1, 9.89, 34.63], [2.42, 6.91, 33.04], [5.76, 1.57, 32.95], [6.06, 6.91, 32.63], [1.85, 1.57, 32.54], [3.94, 4.26, 30.95], [3.94, 9.56, 30.93], [0.17, 1.56, 30.96], [0.15, 6.9, 30.96], [0.15, 9.25, 30.96], [0.14, 4.56, 30.97], [6.01, 1.54, 29.42], [1.83, 6.9, 29.34], [2.03, 1.61, 28.89], [5.61, 6.92, 28.5], [0.0, 9.5, 27.25], [0.06, 4.13, 27.26], [3.79, 6.95, 27.12], [3.78, 1.64, 27.35], [3.8, 3.98, 27.43], [3.74, 9.96, 27.35], [1.85, 6.91, 25.88], [5.67, 1.59, 25.92]], "largest_force_eV_per_A": 0.064}, "notes_on_the_results": {"warnings": ["LaAlO₃'s bare levels, and so the dipole, are those of its partly filled plane, and may be far from a real surface's. So may the line-up, where the crystals hardly bond."]}, "run_times": ["structure search with the learned potential PET-MAD and D3 (200 atoms): 633 s on 16 vCPUs (AMD EPYC).", "r²SCAN+rVV10 potentials and edges of a bulk crystal in our DFT code, 2 runs (5 to 10 atoms): 4 to 8 s each on 16 vCPUs (AMD EPYC).", "HSE06 band edges of a bulk crystal in our DFT code, 2 runs (5 to 10 atoms): 5 to 12 s each on 16 vCPUs (AMD EPYC).", "r²SCAN+rVV10 relaxation of a slab in our DFT code, 3 runs (60 to 200 atoms): 81 to 499 s each on 16 vCPUs (Intel Xeon).", "r²SCAN+rVV10 single point of a slab in our DFT code, 3 runs (60 to 200 atoms): 44 to 263 s each on 16 vCPUs (Intel Xeon)."]}